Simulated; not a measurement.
{"formula": "Cs3(SeO4)F", "space_group": "I4/mcm", "property": "effective masses", "method": {"name": "r²SCAN without spin–orbit coupling or phonons, as the bare bands' conductivity masses, averaged over each edge's carriers at 300 K", "program": "The DFT code and BoltzTraP2 26.3.1", "known_error": "We have no test on bands as narrow as its holes', whose masses depend strongly on the functional, and whose real carriers often hop as small polarons, while in our tests the electrons' masses of 12 semiconductors were 8% off HSE06's."}, "notes": ["A carrier's mass is the harmonic mean over directions.", "The distance to the next band is the least at one k-point, among the states within 0.1 eV of the edge.", "Values are capped at 50 mₑ. A heavier mass is only rough, and the interpolation's noise can make it far too light.", "The remaining notes are on the crystal's structure and ground state.", "The gap in r²SCAN is typically 20 to 30% too narrow, by our tests."], "values": {"electron_mass_mₑ": 0.56, "electron_masses_by_direction_mₑ": {"in the ab plane": 0.58, "along c": 0.52}, "electron_density_of_states_mass_mₑ": 0.55, "effective_density_of_conduction_states_at_300_K_per_cm3": 1e+19, "conduction_bottom_at": "Γ", "distance_to_the_next_conduction_band_eV": 0.65, "hole_mass_mₑ": 7.8, "hole_masses_by_direction_mₑ": {"in the ab plane": 5.4, "along c": "over 50"}, "hole_density_of_states_mass_mₑ": 17, "effective_density_of_valence_states_at_300_K_per_cm3": 1.8e+21, "valence_top_at": "Γ", "distance_to_the_next_valence_band_eV": 0.0}, "structure": {"cell": {"a": 8.116, "c": 12.264}, "sites": [["Cs", "4a", 0, 0, 0.25], ["Cs", "8h", 0.1912, 0.6912, 0], ["Se", "4b", 0, 0.5, 0.25], ["O", "16l", 0.1169, 0.6169, 0.3285], ["F", "4c", 0, 0, 0]], "relaxed_in": "r²SCAN", "starting_structure": "a guess, made by putting other elements into another crystal's structure, and relaxing or resizing it with learned potentials"}, "ground_state": {"method": "r²SCAN", "program": "dft", "energy_above_hull_meV_per_atom": 0, "magnetic_order": "none"}, "notes_on_the_results": {"notes": ["Holes, whose edge lies at Γ: 5.43 mₑ in the ab plane and 63 along c, with a harmonic mean of 7.81. Their density-of-states mass, with all bands and valleys, is 17.2 mₑ. Two bands meet at the edge, to within 5 meV."]}, "run_times": {"this_property": ["r²SCAN single point with band energies (18 atoms, 3×3×3 k-mesh, bands at 18 k-points): 16 s on 4 vCPUs (Intel Xeon).", "r²SCAN single point with band energies, 4 runs (18 atoms, 3×3×3 k-mesh): from 11 s (bands at 108 k-points) to 51 s (bands at 320 k-points) on 16 vCPUs, summing to 1.8 min.", "BoltzTraP2, band interpolation and Boltzmann transport (18 atoms, 10 bands, 363 irreducible k-points): 5 s on 4 vCPUs (Intel Xeon).", "Together these used 30 vCPU-minutes."]}}